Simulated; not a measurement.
{"material": "P6₃/mmc Ti₂AlN(0001) on Cmc2₁ Rb₂S₃(010)", "family": "metals on semiconductors and insulators", "design": {"substrate": "Rb2S3", "film": "Ti2AlN", "fit": 1}, "method": "One abrupt interface between two stoichiometric slabs in vacuum, at 0 K, with the film strained to the substrate. Indices are on the axes of each space group's standard setting. Each crystal was relaxed beforehand in r²SCAN+rVV10 in VASP. The learned potential PET-MAD ranked its faces and endings, and with D3 chose the arrangement, and but for magnetic metals and some other magnets set the film's thinning and inner displacements and each slab's far face, which DFT holds as they are. r²SCAN+rVV10 in our DFT code (PAW, 480 eV, dipole correction) relaxed up to 6 Å on each side of the interface, and the same atoms of each slab alone, for up to three pairs of endings. The values are those of the pair with the highest work of separation less the cost of its two cuts, which is the potential's less what the bare slabs gain in DFT. Band edges are those of the unstrained bulk crystals in HSE06, plus any spin–orbit shift from r²SCAN in VASP, lined up by the atoms' potentials in each slab's middle, and followed to the interface along any field there.", "check_against_measurements": {"summary": "The barriers were compared with published measurements on 249 pairs, whatever face was measured and with a pair's two barriers related by its measured gap, and were 0.45 eV off for electrons and 0.53 for holes (root mean square), with the largest misses on wide gaps. Their differences between two substrates under one metal beat predicting none, though for electrons only narrowly without the gaps of over 5 eV, but those between two metals on one substrate didn't: they were 0.44 eV off against 0.38, though 70% of those measured at 0.2 eV or more had the right sign. The works were compared with those of 62 pairs, mostly from liquid drops on ceramics or glass and then raised by 28% (the median by which the solid metals' calculated surface energies exceed their liquids' measured surface tensions), and were 0.76 J/m² too high on average, most of all on nitrides, SiC and diamond, and their differences were worse than predicting none (1.04 against 0.54 J/m²). The dipole is unchecked. Where two metals' barriers were calculated to differ by 0.65 eV or more, the measured difference was typically a third of that, so a ranking of metals is the calculation's, and may not hold in real contacts. The 25 electron barriers that were calculated at 0.6 eV or less, with 1.5 eV or more for holes, were 0.5 eV too low on average. About a fifth of the library was added after this comparison: most of its magnets, ordered alloys and semimetals, every crystal of over 24 atoms, and those with Pr, Nd or a noble gas. Eleven electron barriers with those metals, seven of them Cr's, were then 0.77 eV off, or 0.43 without Cr on BN, which was 2.2 eV too low. Three more were stopped unfinished.", "properties": {"electron barrier": {"bar": "missed, with an error in a change of substrate of 0.63 eV, against a bar of 0.40 and 1.31 for predicting no change", "least_change_taken_as_resolved": "0.65 eV"}, "hole barrier": {"bar": "missed, with an error in a change of substrate of 0.80 eV, against a bar of 0.40 and 1.71 for predicting no change", "least_change_taken_as_resolved": "0.8 eV"}}, "failed": {"a barrier's change between two metals on one substrate": "an error of 0.44 eV, against a bar of 0.40 and 0.38 for predicting no change", "work of separation": "an error in a change of 1.04 J/m², against a bar of 0.45 and 0.54 for predicting no change"}}, "known_limit": "Against measurements of liquid metals on crystals with a gap, this method's works of separation did worse than predicting no change. They are those of ideal, clean faces, and can be many times the measured ones, above all on diamond, SiC and nitrides.", "warnings": ["Nothing tests how far the two crystals would react in time, or whether this interface could be grown. Other faces, endings or oxygen contents can give very different values."], "caution": "Some of these results are doubtful; see the notes after them.", "substrate": {"formula": "Rb2S3", "space_group": "Cmc2_1", "lattice_lengths_A": [7.463, 10.368, 7.638], "face": "(010)", "cells_in_the_ending": 1, "outer_planes_before_relaxing": "S, S₂ at 0.5 Å, Rb at 1.0 Å, Rb at 1.4 Å", "on_the_relaxed_bare_face": "each element's outermost atom lies at a depth of 0.0 Å for S and 0.8 Å for Rb", "hse06_gap_eV": 2.4, "r2scan_rvv10_gap_without_spin_orbit_coupling_eV": 1.59, "spin_orbit_coupling_included": true, "bare_ionisation_energy_eV": 5.3, "bare_electron_affinity_eV": 2.9}, "film": {"formula": "Ti2AlN", "space_group": "P6_3/mmc", "lattice_lengths_A": [2.975, 2.975, 13.605], "face": "(0001)", "cells_in_the_ending": 1, "outer_planes_before_relaxing": "Ti, N at 1.2 Å, Ti at 2.3 Å", "on_the_relaxed_bare_face": "each element's outermost atom lies at a depth of 0.0 Å for Ti, 1.1 Å for N and 4.6 Å for Al", "note": "The lattice lengths are the unstrained crystal's, and the bare levels the strained film's.", "bare_work_function_eV": 4.86}, "fit": "15 cells of Ti₂AlN(0001) on 2 of Rb₂S₃(010), with [2-750] along [10-1], in 114.0 Å² and 200 atoms; the film is strained by +0.3% and −1.2% in the plane and +0.3% along its normal", "values": {"electron_barrier_eV": 0.6, "hole_barrier_eV": 1.8, "work_of_separation_J_per_m2": 3.48, "shortest_distance_across_A": 2.38, "interface_dipole_eV": 1.37}, "standard_errors": {}, "definitions": {"electron_barrier_eV": "The substrate's conduction edge less the Fermi level.", "hole_barrier_eV": "The Fermi level less the substrate's valence edge.", "work_of_separation_J_per_m2": "The energy to part the interface into two relaxed slabs, with the film still strained.", "shortest_distance_across_A": "The shortest distance between an atom of the substrate and one of the film.", "interface_dipole_eV": "How far joining raises the film's levels against the substrate's, from where a common vacuum level puts them."}, "search": ["the learned potential PET-MAD, with D3's dispersion, relaxed 64 placings of 4 pairs of endings, and has a work of separation of 3.79 J/m² for this one", "Rb₂S₃ ends, before relaxing and in one cell of its face, in S, S₂ at 0.5 Å, Rb at 1.0 Å, Rb at 1.4 Å", "Ti₂AlN ends, before relaxing and in one cell of its face, in Ti, N at 1.2 Å, Ti at 2.3 Å"], "other_endings": [], "bonding": "shortest distance across 2.38 Å (Ti–S, the film's atom first); contacts within 1.17 times their covalent radii and 0.7 Å of both atoms' shortest: Ti–S 15.8 per nm² at 2.38–2.84 Å, Ti–Rb 0.9 per nm² at 3.58 Å", "structure": {"cell_A": [[7.463, 7.638, 0.0], [-7.463, 7.638, 0.0], [0.0, 0.0, 46.08]], "symbols": "S S S Rb Rb Rb Rb S S S S S S Rb Rb Rb Rb S S S S S S Rb Rb Rb Rb S S S S S S Rb Rb Rb Rb S S S S S S Rb Rb Rb Rb S S S S S S Rb Rb Rb Rb S S S S S S Rb Rb Rb Rb S S S S S S Rb Rb Rb Rb S S S Al Ti N Ti Al Ti N Ti Al Ti N Ti Al Ti N Ti Al Ti N Ti Al Ti N Ti Al Ti N Ti Al Ti N Ti Al Ti N Ti Al Ti N Ti Al Ti N Ti Al Ti N Ti Al Ti N Ti Al Ti N Ti Al Ti N Ti Al Ti N Ti Al Ti N Ti Al Ti N Ti Al Ti N Ti Al Ti N Ti Al Ti N Ti Al Ti N Ti Al Ti N Ti Al Ti N Ti Al Ti N Ti Al Ti N Ti Al Ti N Ti Al Ti N Ti Al Ti N Ti Al Ti N Ti", "substrate_atoms": 80, "positions_from_the_learned_potential_A": [[0.03, 2.2, 6.6], [-5.75, 8.77, 7.16], [-1.7, 8.82, 7.14], [-0.01, 5.98, 7.45], [-3.75, 11.18, 8.09], [-3.72, 7.64, 9.55], [0.0, 2.09, 9.81], [-1.69, 12.68, 10.28], [1.68, 5.05, 10.28], [-0.01, 6.2, 10.74], [-3.73, 10.06, 11.75], [-2.06, 8.89, 12.21], [-5.4, 8.89, 12.21], [3.73, 5.95, 12.8], [0.0, 3.84, 13.15], [0.0, 0.02, 14.63], [-3.73, 9.77, 14.97], [2.06, 5.07, 15.57], [-2.06, 12.71, 15.57], [3.73, 6.24, 16.02], [0.0, 2.42, 16.94], [-5.79, 8.89, 17.39], [-1.67, 8.89, 17.39], [-0.0, 5.95, 17.99], [3.73, 3.84, 18.33], [-3.73, 7.66, 19.81], [0.0, 2.13, 20.16], [-1.67, 12.71, 20.75], [1.67, 5.07, 20.75], [-0.0, 6.23, 21.25], [-3.67, 10.06, 21.92], [-2.01, 8.9, 22.51], [-5.36, 8.99, 22.53], [3.76, 6.11, 23.29], [0.01, 3.79, 23.44], [0.01, 15.25, 24.69], [-3.47, 10.34, 24.92], [1.8, 4.53, 26.34], [-1.59, 12.55, 26.38], [4.46, 7.83, 26.43], [0.03, 9.84, 6.6], [1.71, 8.77, 7.16], [5.76, 8.82, 7.14], [-0.01, 13.62, 7.45], [3.71, 11.18, 8.09], [3.74, 7.64, 9.55], [0.0, 9.73, 9.81], [-1.69, 5.04, 10.28], [1.68, 12.69, 10.28], [-0.01, 13.83, 10.74], [3.73, 10.06, 11.75], [5.4, 8.89, 12.21], [2.06, 8.89, 12.21], [-3.73, 5.95, 12.8], [-0.0, 11.48, 13.15], [-0.0, 7.66, 14.63], [3.73, 9.77, 14.97], [2.06, 12.71, 15.57], [-2.06, 5.07, 15.57], [-3.73, 6.24, 16.02], [-0.0, 10.06, 16.94], [1.67, 8.89, 17.39], [5.79, 8.89, 17.39], [-0.0, 13.59, 17.99], [-3.73, 3.84, 18.33], [3.73, 7.66, 19.81], [-0.0, 9.77, 20.16], [-1.67, 5.07, 20.75], [1.67, 12.71, 20.75], [-0.0, 13.88, 21.23], [3.68, 10.06, 21.92], [5.37, 8.98, 22.53], [2.02, 8.91, 22.51], [-3.75, 6.11, 23.3], [0.02, 11.47, 23.4], [0.01, 7.38, 24.7], [3.54, 10.34, 24.93], [1.66, 12.54, 26.38], [-1.74, 4.53, 26.34], [-4.4, 7.84, 26.43], [4.52, 7.69, 39.48], [3.02, 8.52, 37.25], [4.51, 9.37, 36.07], [4.51, 7.67, 34.91], [3.01, 8.51, 32.7], [4.52, 7.66, 30.46], [4.51, 9.37, 29.33], [2.99, 8.54, 28.18], [-1.45, 12.78, 39.48], [4.51, 5.98, 37.25], [6.0, 6.82, 36.07], [-1.46, 12.76, 34.91], [4.51, 5.97, 32.7], [-1.46, 12.76, 30.45], [6.0, 6.82, 29.26], [4.53, 6.0, 28.14], [0.04, 10.23, 39.48], [-1.46, 11.07, 37.25], [0.03, 11.92, 36.07], [0.03, 10.22, 34.91], [-1.46, 11.06, 32.7], [0.03, 10.23, 30.49], [0.03, 11.9, 29.28], [-1.49, 11.02, 28.18], [1.53, 7.69, 39.48], [0.03, 8.52, 37.25], [1.52, 9.37, 36.07], [1.52, 7.67, 34.91], [0.03, 8.51, 32.7], [1.54, 7.67, 30.51], [1.49, 9.35, 29.4], [0.03, 8.51, 28.16], [3.03, 5.14, 39.48], [1.53, 5.98, 37.25], [3.02, 6.82, 36.07], [3.02, 5.12, 34.91], [1.52, 5.97, 32.7], [3.03, 5.13, 30.48], [3.01, 6.83, 29.32], [1.48, 6.0, 28.21], [-2.94, 10.23, 39.48], [3.02, 3.43, 37.25], [-2.95, 11.92, 36.07], [-2.95, 10.22, 34.91], [3.01, 3.42, 32.7], [-2.96, 10.22, 30.48], [-2.97, 11.91, 29.31], [2.96, 3.44, 28.21], [-1.45, 7.69, 39.48], [-2.95, 8.52, 37.25], [-1.46, 9.37, 36.07], [-1.46, 7.67, 34.91], [-2.96, 8.51, 32.7], [-1.48, 7.66, 30.51], [-1.43, 9.35, 29.4], [-2.92, 8.54, 28.18], [0.04, 5.14, 39.48], [-1.46, 5.98, 37.25], [0.03, 6.82, 36.07], [0.03, 5.12, 34.91], [-1.46, 5.97, 32.7], [0.03, 5.12, 30.49], [0.03, 6.85, 29.4], [-1.42, 6.0, 28.21], [1.53, 2.59, 39.48], [0.03, 3.43, 37.25], [1.52, 4.28, 36.07], [1.52, 2.58, 34.91], [0.03, 3.42, 32.7], [1.51, 2.58, 30.47], [1.52, 4.28, 29.36], [0.03, 3.46, 28.03], [-4.44, 7.69, 39.48], [-5.94, 8.52, 37.25], [-4.45, 9.37, 36.07], [-4.45, 7.67, 34.91], [-5.94, 8.51, 32.7], [-4.46, 7.66, 30.46], [-4.45, 9.37, 29.33], [-5.96, 8.55, 28.16], [-2.94, 5.14, 39.48], [-4.44, 5.98, 37.25], [-2.95, 6.82, 36.07], [-2.95, 5.12, 34.91], [-4.45, 5.97, 32.7], [-2.97, 5.13, 30.48], [-2.95, 6.83, 29.32], [-4.47, 6.0, 28.14], [-1.45, 2.59, 39.48], [-2.95, 3.43, 37.25], [-1.46, 4.28, 36.07], [-1.46, 2.58, 34.91], [-2.96, 3.42, 32.7], [-1.45, 2.58, 30.47], [-1.46, 4.28, 29.36], [-2.9, 3.44, 28.2], [0.04, 0.05, 39.48], [6.0, 8.52, 37.25], [0.03, 1.73, 36.07], [-7.43, 7.67, 34.91], [6.0, 8.51, 32.7], [-7.43, 7.64, 30.43], [0.03, 1.75, 29.34], [6.02, 8.55, 28.16], [1.53, 12.78, 39.48], [0.03, 13.62, 37.25], [-5.94, 6.82, 36.07], [1.52, 12.76, 34.91], [0.03, 13.61, 32.7], [1.52, 12.76, 30.45], [-5.94, 6.82, 29.26], [0.03, 13.54, 28.07], [3.03, 10.23, 39.48], [1.53, 11.07, 37.25], [3.02, 11.92, 36.07], [3.02, 10.22, 34.91], [1.52, 11.06, 32.7], [3.02, 10.22, 30.48], [3.03, 11.91, 29.31], [1.55, 11.01, 28.19]], "relaxed_positions_A": [[0.03, 2.2, 6.6], [-5.75, 8.77, 7.16], [-1.7, 8.82, 7.14], [-0.01, 5.98, 7.45], [-3.75, 11.18, 8.09], [-3.72, 7.64, 9.55], [0.0, 2.09, 9.81], [-1.69, 12.68, 10.28], [1.68, 5.05, 10.28], [-0.01, 6.2, 10.74], [-3.73, 10.06, 11.75], [-2.06, 8.89, 12.21], [-5.4, 8.89, 12.21], [3.73, 5.95, 12.8], [0.0, 3.84, 13.15], [0.0, 0.02, 14.63], [-3.73, 9.77, 14.97], [2.06, 5.07, 15.57], [-2.06, 12.71, 15.57], [3.73, 6.24, 16.02], [0.0, 2.42, 16.94], [-5.79, 8.89, 17.39], [-1.67, 8.89, 17.39], [0.0, 5.95, 17.99], [3.73, 3.84, 18.33], [-3.73, 7.66, 19.81], [0.0, 2.13, 20.16], [-1.67, 12.71, 20.75], [1.67, 5.07, 20.75], [0.0, 6.24, 21.21], [-3.67, 10.07, 21.87], [-2.03, 8.88, 22.43], [-5.34, 8.98, 22.47], [3.77, 6.15, 23.47], [0.01, 3.79, 23.5], [0.02, 15.31, 24.72], [-3.41, 10.33, 24.89], [1.9, 4.6, 26.29], [-1.59, 12.61, 26.32], [4.45, 7.86, 26.39], [0.03, 9.84, 6.6], [1.71, 8.77, 7.16], [5.76, 8.82, 7.14], [-0.01, 13.62, 7.45], [3.71, 11.18, 8.09], [3.74, 7.64, 9.55], [0.0, 9.73, 9.81], [-1.69, 5.04, 10.28], [1.68, 12.69, 10.28], [-0.01, 13.83, 10.74], [3.73, 10.06, 11.75], [5.4, 8.89, 12.21], [2.06, 8.89, 12.21], [-3.73, 5.95, 12.8], [0.0, 11.48, 13.15], [0.0, 7.66, 14.63], [3.73, 9.77, 14.97], [2.06, 12.71, 15.57], [-2.06, 5.07, 15.57], [-3.73, 6.24, 16.02], [0.0, 10.06, 16.94], [1.67, 8.89, 17.39], [5.79, 8.89, 17.39], [0.0, 13.59, 17.99], [-3.73, 3.84, 18.33], [3.73, 7.66, 19.81], [0.0, 9.77, 20.16], [-1.67, 5.07, 20.75], [1.67, 12.71, 20.75], [-0.0, 13.88, 21.21], [3.67, 10.07, 21.87], [5.35, 8.98, 22.47], [2.04, 8.88, 22.43], [-3.76, 6.15, 23.46], [0.01, 11.45, 23.52], [0.0, 7.48, 24.81], [3.44, 10.33, 24.9], [1.63, 12.61, 26.32], [-1.89, 4.63, 26.29], [-4.4, 7.86, 26.39], [4.51, 7.69, 39.47], [3.02, 8.52, 37.24], [4.51, 9.37, 36.07], [4.51, 7.67, 34.9], [3.01, 8.51, 32.69], [4.5, 7.66, 30.44], [4.51, 9.36, 29.29], [2.99, 8.55, 28.15], [-1.46, 12.78, 39.47], [4.51, 5.98, 37.24], [6.0, 6.82, 36.07], [-1.47, 12.76, 34.9], [4.5, 5.97, 32.69], [-1.47, 12.77, 30.42], [5.99, 6.83, 29.23], [4.52, 6.0, 28.06], [0.04, 10.23, 39.47], [-1.46, 11.07, 37.24], [0.03, 11.92, 36.07], [0.03, 10.22, 34.9], [-1.47, 11.06, 32.69], [0.03, 10.25, 30.47], [0.03, 11.91, 29.22], [-1.51, 11.03, 28.13], [1.53, 7.69, 39.47], [0.03, 8.52, 37.24], [1.52, 9.37, 36.07], [1.52, 7.67, 34.9], [0.03, 8.51, 32.69], [1.54, 7.68, 30.48], [1.51, 9.37, 29.34], [0.03, 8.54, 28.23], [3.02, 5.14, 39.47], [1.52, 5.98, 37.24], [3.01, 6.82, 36.07], [3.01, 5.12, 34.9], [1.52, 5.97, 32.69], [3.02, 5.14, 30.45], [3.0, 6.83, 29.25], [1.46, 6.01, 28.17], [-2.95, 10.23, 39.47], [3.02, 3.43, 37.24], [-2.96, 11.92, 36.07], [-2.96, 10.22, 34.9], [3.01, 3.42, 32.69], [-2.97, 10.23, 30.46], [-2.98, 11.91, 29.25], [2.96, 3.43, 28.15], [-1.46, 7.69, 39.47], [-2.96, 8.52, 37.24], [-1.46, 9.37, 36.07], [-1.47, 7.67, 34.9], [-2.96, 8.51, 32.69], [-1.48, 7.68, 30.48], [-1.46, 9.37, 29.34], [-2.94, 8.55, 28.14], [0.04, 5.14, 39.47], [-1.46, 5.98, 37.24], [0.03, 6.82, 36.07], [0.03, 5.12, 34.9], [-1.47, 5.97, 32.69], [0.03, 5.12, 30.48], [0.03, 6.85, 29.37], [-1.4, 6.01, 28.17], [1.53, 2.59, 39.47], [0.03, 3.43, 37.24], [1.52, 4.28, 36.07], [1.52, 2.58, 34.9], [0.03, 3.42, 32.69], [1.51, 2.58, 30.46], [1.51, 4.29, 29.31], [0.03, 3.47, 28.03], [-4.44, 7.69, 39.47], [-5.94, 8.52, 37.24], [-4.45, 9.37, 36.07], [-4.45, 7.67, 34.9], [-5.94, 8.51, 32.69], [-4.45, 7.66, 30.44], [-4.46, 9.36, 29.29], [-5.97, 8.54, 28.14], [-2.95, 5.14, 39.47], [-4.45, 5.98, 37.24], [-2.96, 6.82, 36.07], [-2.96, 5.12, 34.9], [-4.45, 5.97, 32.69], [-2.97, 5.14, 30.45], [-2.95, 6.83, 29.25], [-4.46, 6.0, 28.06], [-1.46, 2.59, 39.47], [-2.96, 3.43, 37.24], [-1.46, 4.28, 36.07], [-1.47, 2.58, 34.9], [-2.96, 3.42, 32.69], [-1.45, 2.58, 30.46], [-1.46, 4.29, 29.31], [-2.91, 3.43, 28.15], [0.04, 0.05, 39.47], [6.0, 8.52, 37.24], [0.03, 1.73, 36.07], [-7.44, 7.67, 34.9], [6.0, 8.51, 32.69], [-7.44, 7.65, 30.42], [0.03, 1.76, 29.29], [6.02, 8.54, 28.14], [1.53, 12.78, 39.47], [0.03, 13.61, 37.24], [-5.94, 6.82, 36.07], [1.52, 12.76, 34.9], [0.03, 13.6, 32.69], [1.52, 12.77, 30.41], [-5.94, 6.83, 29.23], [0.03, 13.57, 28.03], [3.02, 10.23, 39.47], [1.52, 11.07, 37.24], [3.01, 11.92, 36.07], [3.01, 10.22, 34.9], [1.52, 11.06, 32.69], [3.02, 10.23, 30.46], [3.03, 11.91, 29.25], [1.56, 11.03, 28.12]], "largest_force_eV_per_A": 0.037}, "notes_on_the_results": {"warnings": ["The joined cell has rearranged, moving an atom of S in Rb₂S₃ by 1.8 Å, and another search could end elsewhere.", "The crystals have begun to react or mix, and the values include that. These atoms have lost at least half of their shortest bonds to their own crystal, and are bonded to the other: 6 S of Rb₂S₃ (from S to Ti)."]}, "run_times": ["structure search with the learned potential PET-MAD and D3 (200 atoms): 595 s on 16 vCPUs (AMD EPYC).", "r²SCAN+rVV10 potentials and edges of a bulk crystal in our DFT code (10 atoms): 9 s on 16 vCPUs (AMD EPYC).", "HSE06 band edges of a bulk crystal in our DFT code (10 atoms): 13 s on 16 vCPUs (AMD EPYC).", "r²SCAN+rVV10 relaxation of a slab in our DFT code, 3 runs (80 to 200 atoms): 66 to 885 s each on 16 vCPUs (AMD EPYC).", "r²SCAN+rVV10 single point of a slab in our DFT code (200 atoms): 449 s on 60 vCPUs (Intel Xeon).", "r²SCAN+rVV10 single point of a slab in our DFT code, 2 runs (80 to 120 atoms): 69 to 101 s each on 16 vCPUs (AMD EPYC)."]}